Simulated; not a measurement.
{"formula": "Fr2AlF6", "space_group": "Fm-3m", "property": "magnetic ground state among collinear orders", "method": {"name": "r²SCAN", "program": "dft", "known_error": "On insulators without a U in our tests, it told rightly whether a magnet has a net moment or is an antiferromagnet in 124 of 135, missed measured ordered moments by 0.4 μB on average, and gave an order to 9 of 22 that really have none."}, "notes": ["The moments are spins alone, and a site's is that within a sphere whose radius is about 0.4 of its atom's shortest bond.", "The values with spin–orbit coupling rest on a further run, with no atom moved and the spins started along c. All the others leave it out.", "Nearly all the compounds of Fr from which the hull is built are copies of like elements' compounds, so a missing competing phase is likelier than usual.", "By the formula's charges, its anions' p bands have holes, which r²SCAN tends to spread too far. A real crystal would probably trap those, on single anions or between two, and so have a wider gap.", "With spin–orbit coupling a gap in r²SCAN is usually too narrow, so it needn't be nearer the real one than the gap without."], "caution": "Some of these results are doubtful; see the notes after them.", "values": {"magnetic_order": "antiferromagnetic", "kind_of_order_is_decided_in_this_method": true, "net_moment_μB_per_formula_unit": 0.0, "site_moments_μB": {"F": [0.15, -0.15]}, "with_spin_orbit": {"sizes_of_spin_moments_μB": {"F": 0.14}}, "without_it_on_the_same_k_points": {"sizes_of_spin_moments_μB": {"F": 0.15}}, "list_of_orders": [{"order": "the ground state's order (spins opposed in half of the F–F pairs at 3.91 Å)", "energy_meV_per_magnetic_atom": -5.3}, {"order": "parallel spins", "energy_meV_per_magnetic_atom": -1.9}, {"order": "spins opposed in 2/3 of the F–F pairs at 3.91 Å", "energy_meV_per_magnetic_atom": 1.0}, {"order": "no moments", "energy_meV_per_magnetic_atom": 18.3}]}, "structure": {"cell": {"a": 9.153}, "sites": [["Fr", "8c", 0.25, 0.25, 0.25], ["Al", "4a", 0, 0, 0], ["F", "24e", 0.1965, 0, 0]], "relaxed_in": "r²SCAN", "starting_structure": "a guess, made by putting other elements into another crystal's structure, with its cell estimated from like compounds, by learned potentials and a fit to DFT's volumes"}, "ground_state": {"method": "r²SCAN", "program": "dft", "energy_above_hull_meV_per_atom": 40}, "notes_on_the_results": {"notes": ["By their coarse meshes of k-points, the list's energies can be several meV off.", "Spins are parallel out to 3.60 Å, and opposed in half of the F–F pairs at 3.93 Å and in half at 4.68 Å. The spins form (111) layers 2.1 to 3.2 Å apart, two up and two down.", "This is the lowest state found from 11 collinear starts. The list's distances and energies, per F, are from rougher runs with fewer k-points, on the structure relaxed from parallel spins. With the two compared states relaxed and with the full k-points, this state lies 5.4 meV per F below the state that is the list's zero.", "In its magnetic order, a distortion strains the crystal by up to 0.2%, which is averaged out in the structure that is given."]}}